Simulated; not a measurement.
{"material": "Cmcm BaZnOS(010) on Pnma Sr₂Si(010)", "family": "junctions of semiconductors and insulators", "design": {"substrate": "Sr2Si", "film": "BaZnOS", "fit": 1}, "method": "One abrupt interface between two stoichiometric slabs in vacuum, at 0 K, with the film strained to the substrate. Indices are on the axes of each space group's standard setting. Each crystal was relaxed beforehand in r²SCAN+rVV10 in VASP. The learned potential PET-MAD ranked its faces and endings, and with D3 chose the arrangement, and but for magnetic metals and some other magnets set the film's thinning and inner displacements and each slab's far face, which DFT holds as they are. r²SCAN+rVV10 in our DFT code (PAW, 480 eV, dipole correction) relaxed up to 6 Å on each side of the interface, and the same atoms of each slab alone, for up to three pairs of endings. The values are those of the pair with the highest work of separation less the cost of its two cuts, which is the potential's less what the bare slabs gain in DFT. Band edges are those of the unstrained bulk crystals in HSE06, plus any spin–orbit shift from r²SCAN in VASP, lined up by the atoms' potentials in each slab's middle, and followed to the interface along any field there.", "check_against_measurements": {"summary": "The valence offsets were compared with published measurements on 103 pairs, whatever face was measured, and the conduction offsets on 40, many of them derived from measured gaps. They were 0.91 and 0.93 eV off (root mean square). Half of the valence offsets were within 0.38 eV, but 19 missed by over 1 eV, and the worst by 3.9 eV. Sorted afterwards, those with a face that is said to be made neutral by a partly filled plane, or with a warning of a field, did no better than predicting no change, and those with a gap of over 6 eV were about 1.2 eV off. The work and the dipole are unchecked. About a fifth of the library was added after this comparison: most of its magnets, ordered alloys and semimetals, every crystal of over 24 atoms, and those with Pr, Nd or a noble gas.", "properties": {"valence offset": {"bar": "missed, with a mean error in a change of 0.92 eV, against a bar of 0.35 and 1.76 for predicting no change", "least_change_taken_as_resolved": "0.95 eV"}, "conduction offset": {"bar": "missed, with a mean error in a change of 0.70 eV, against a bar of 0.35 and 1.42 for predicting no change", "least_change_taken_as_resolved": "0.95 eV"}}}, "known_limit": "Our DFT code often warns that a k-mesh, which is shifted off Γ, lacks the crystal's symmetry. For 107 bulk crystals with that warning, the HSE06 gaps were within 0.1 eV of VASP's. Its effect on the slabs is untested.", "warnings": ["Nothing tests how far the two crystals would react in time, or whether this interface could be grown. Other faces, endings or oxygen contents can give very different values."], "caution": "Some of these results are doubtful; see the notes after them.", "substrate": {"formula": "Sr2Si", "space_group": "Pnma", "lattice_lengths_A": [8.091, 5.12, 9.56], "face": "(010)", "cells_in_the_ending": 1, "outer_planes_before_relaxing": "Sr₄Si₂, Sr₄Si₂ at 2.6 Å", "on_the_relaxed_bare_face": "each element's outermost atom lies at a depth of 0.0 Å for Sr and 0.7 Å for Si", "hse06_gap_eV": 0.79, "r2scan_rvv10_gap_without_spin_orbit_coupling_eV": 0.59, "spin_orbit_coupling_included": true, "bare_ionisation_energy_eV": 3.16, "bare_electron_affinity_eV": 2.36}, "film": {"formula": "BaZnOS", "space_group": "Cmcm", "lattice_lengths_A": [3.932, 12.838, 6.094], "face": "(010)", "cells_in_the_ending": 1, "outer_planes_before_relaxing": "S, BaZn at 1.2 Å, O₂ at 2.5 Å", "on_the_relaxed_bare_face": "each element's outermost atom lies at a depth of 0.0 Å for S, 1.1 Å for Zn, 1.1 Å for Ba and 2.3 Å for O", "note": "The lattice lengths are the unstrained crystal's, and the bare levels the strained film's.", "hse06_gap_eV": 3.38, "r2scan_rvv10_gap_without_spin_orbit_coupling_eV": 2.62, "spin_orbit_coupling_included": true, "bare_ionisation_energy_eV": 6.09, "bare_electron_affinity_eV": 2.71}, "fit": "6 cells of BaZnOS(010) on 2 of Sr₂Si(010), with [100] along [100], in 154.7 Å² and 252 atoms; the film is strained by +4.6% and +2.9% in the plane and −2.6% along its normal", "values": {"valence_offset_eV": -2.49, "conduction_offset_eV": 0.09, "work_of_separation_J_per_m2": 0.64, "shortest_distance_across_A": 2.94, "interface_dipole_eV": 0.44, "alignment": "between types I and II, as the two conduction edges are nearly level"}, "standard_errors": {}, "definitions": {"valence_offset_eV": "The film's valence edge less the substrate's.", "conduction_offset_eV": "The film's conduction edge less the substrate's.", "work_of_separation_J_per_m2": "The energy to part the interface into two relaxed slabs, with the film still strained.", "shortest_distance_across_A": "The shortest distance between an atom of the substrate and one of the film.", "interface_dipole_eV": "How far joining raises the film's levels against the substrate's, from where a common vacuum level puts them."}, "search": ["the learned potential PET-MAD, with D3's dispersion, relaxed 32 placings, and has a work of separation of 0.67 J/m² for this one", "Sr₂Si ends, before relaxing and in one cell of its face, in Sr₄Si₂, Sr₄Si₂ at 2.6 Å", "BaZnOS ends, before relaxing and in one cell of its face, in S, BaZn at 1.2 Å, O₂ at 2.5 Å"], "other_endings": [], "bonding": "shortest distance across 2.94 Å (S–Sr, the film's atom first); contacts within 1.17 times their covalent radii and 0.7 Å of both atoms' shortest: S–Sr 7.8 per nm² at 2.94–3.43 Å, Zn–Sr 1.3 per nm² at 3.42 Å, Ba–Si 1.3 per nm² at 3.74–3.75 Å, Ba–Sr 1.3 per nm² at 3.93–3.94 Å", "structure": {"cell_A": [[8.091, 0.0, 0.0], [0.0, 19.12, 0.0], [0.0, 0.0, 53.76]], "symbols": "Sr Sr Sr Sr Si Si Sr Sr Sr Sr Si Si Sr Sr Sr Sr Si Si Sr Sr Sr Sr Si Si Sr Sr Sr Sr Si Si Sr Sr Sr Sr Si Si Sr Sr Sr Sr Si Si Sr Sr Sr Sr Si Si Sr Sr Sr Sr Si Si Sr Sr Sr Sr Si Si Sr Sr Sr Sr Si Si Sr Sr Sr Sr Si Si Sr Sr Sr Sr Si Si Sr Sr Sr Sr Si Si Sr Sr Sr Sr Si Si Sr Sr Sr Sr Si Si Sr Sr Sr Sr Si Si Sr Sr Sr Sr Si Si S Ba Zn O O Zn Ba S S Ba Zn O O Zn Ba S S Ba Zn O O Zn Ba S S Ba Zn O O Zn Ba S S Ba Zn O O Zn Ba S S Ba Zn O O Zn Ba S S Ba Zn O O Zn Ba S S Ba Zn O O Zn Ba S S Ba Zn O O Zn Ba S S Ba Zn O O Zn Ba S S Ba Zn O O Zn Ba S S Ba Zn O O Zn Ba S S Ba Zn O O Zn Ba S S Ba Zn O O Zn Ba S S Ba Zn O O Zn Ba S S Ba Zn O O Zn Ba S S Ba Zn O O Zn Ba S S Ba Zn O O Zn Ba S", "substrate_atoms": 108, "positions_from_the_learned_potential_A": [[3.79, 6.46, 7.33], [7.84, 7.87, 7.33], [3.05, 1.13, 6.6], [7.1, 3.64, 6.61], [2.04, 3.92, 7.21], [6.08, 0.85, 7.21], [4.25, 3.1, 9.52], [0.2, 1.67, 9.52], [5.21, 8.85, 9.65], [1.17, 5.48, 9.65], [6.1, 5.74, 9.45], [2.06, 8.59, 9.46], [3.89, 6.46, 12.16], [7.94, 7.88, 12.16], [2.82, 0.74, 12.16], [6.86, 4.04, 12.16], [1.99, 3.8, 12.16], [6.04, 0.98, 12.16], [4.2, 3.1, 14.72], [0.15, 1.68, 14.72], [5.27, 8.82, 14.72], [1.23, 5.52, 14.72], [6.1, 5.76, 14.72], [2.05, 8.58, 14.72], [3.89, 6.46, 17.28], [7.94, 7.88, 17.28], [2.82, 0.74, 17.28], [6.86, 4.04, 17.28], [1.99, 3.8, 17.28], [6.04, 0.98, 17.28], [4.2, 3.1, 19.84], [0.15, 1.68, 19.84], [5.27, 8.82, 19.84], [1.23, 5.52, 19.84], [6.1, 5.76, 19.84], [2.05, 8.58, 19.84], [3.89, 6.46, 22.4], [7.94, 7.88, 22.4], [2.82, 0.74, 22.4], [6.86, 4.04, 22.4], [1.99, 3.8, 22.4], [6.04, 0.98, 22.4], [4.12, 3.28, 24.98], [0.07, 1.51, 24.99], [5.32, 8.94, 24.88], [1.08, 5.53, 24.96], [6.06, 5.8, 24.99], [2.09, 8.6, 25.04], [3.9, 6.66, 27.2], [7.81, 7.95, 27.35], [3.01, 1.5, 28.05], [7.06, 3.29, 28.04], [2.06, 4.33, 27.5], [6.11, 0.46, 27.5], [3.79, 16.02, 7.33], [7.84, 17.43, 7.33], [3.05, 10.69, 6.6], [7.1, 13.2, 6.61], [2.04, 13.48, 7.21], [6.08, 10.41, 7.21], [4.25, 12.66, 9.52], [0.2, 11.23, 9.52], [5.21, 18.41, 9.65], [1.17, 15.04, 9.65], [6.1, 15.3, 9.45], [2.06, 18.15, 9.46], [3.89, 16.02, 12.16], [7.94, 17.44, 12.16], [2.82, 10.3, 12.16], [6.86, 13.6, 12.16], [1.99, 13.36, 12.16], [6.04, 10.54, 12.16], [4.2, 12.66, 14.72], [0.15, 11.24, 14.72], [5.27, 18.38, 14.72], [1.23, 15.08, 14.72], [6.1, 15.32, 14.72], [2.05, 18.14, 14.72], [3.89, 16.02, 17.28], [7.94, 17.44, 17.28], [2.82, 10.3, 17.28], [6.86, 13.6, 17.28], [1.99, 13.36, 17.28], [6.04, 10.54, 17.28], [4.2, 12.66, 19.84], [0.15, 11.24, 19.84], [5.27, 18.38, 19.84], [1.23, 15.08, 19.84], [6.1, 15.32, 19.84], [2.05, 18.14, 19.84], [3.89, 16.02, 22.4], [7.94, 17.44, 22.4], [2.82, 10.3, 22.4], [6.86, 13.6, 22.4], [1.99, 13.36, 22.4], [6.04, 10.54, 22.4], [4.31, 12.6, 25.1], [0.27, 11.3, 25.1], [5.13, 18.37, 24.96], [1.27, 14.97, 24.89], [6.13, 15.31, 25.03], [2.02, 18.1, 24.99], [3.76, 15.96, 27.35], [7.93, 17.25, 27.19], [2.97, 10.26, 27.74], [7.0, 13.65, 27.74], [2.07, 13.18, 27.31], [6.12, 10.73, 27.31], [0.82, 11.97, 47.16], [0.82, 8.78, 46.06], [6.88, 11.96, 46.07], [6.88, 10.32, 44.85], [6.88, 13.6, 44.83], [2.84, 8.78, 43.59], [0.82, 11.97, 43.53], [0.82, 8.78, 42.44], [6.88, 11.97, 40.97], [6.88, 8.78, 39.92], [0.82, 11.96, 39.79], [0.82, 10.37, 38.59], [0.81, 13.56, 38.58], [0.82, 8.78, 37.38], [2.84, 11.96, 37.24], [6.88, 8.78, 36.2], [0.81, 11.92, 34.55], [0.79, 8.75, 33.64], [6.88, 11.94, 33.35], [6.76, 10.34, 32.12], [6.96, 13.46, 32.04], [2.87, 8.67, 31.11], [0.84, 11.99, 30.8], [0.89, 8.72, 29.89], [0.82, 5.6, 47.16], [0.82, 2.4, 46.06], [6.88, 5.59, 46.07], [6.88, 3.95, 44.85], [6.88, 7.23, 44.83], [2.84, 2.41, 43.59], [0.82, 5.6, 43.53], [0.82, 2.41, 42.44], [6.88, 5.59, 40.97], [6.88, 2.4, 39.92], [0.82, 5.59, 39.79], [0.82, 3.99, 38.59], [0.81, 7.18, 38.58], [0.82, 2.41, 37.38], [2.84, 5.59, 37.24], [6.88, 2.41, 36.2], [0.8, 5.63, 34.82], [0.81, 2.46, 33.81], [6.97, 5.62, 33.56], [7.02, 4.02, 32.38], [6.95, 7.16, 32.28], [2.84, 2.44, 31.31], [0.94, 5.48, 31.01], [0.82, 2.17, 30.21], [0.82, 18.34, 47.16], [0.82, 15.15, 46.06], [6.88, 18.34, 46.07], [6.88, 16.69, 44.85], [6.88, 0.86, 44.83], [2.84, 15.15, 43.59], [0.82, 18.34, 43.53], [0.82, 15.15, 42.44], [6.88, 18.34, 40.97], [6.88, 15.15, 39.92], [0.82, 18.34, 39.79], [0.82, 16.74, 38.59], [0.81, 0.81, 38.58], [0.82, 15.15, 37.38], [2.84, 18.34, 37.24], [6.88, 15.15, 36.2], [0.85, 18.33, 34.67], [0.83, 15.1, 33.69], [6.84, 18.27, 33.67], [6.82, 16.72, 32.43], [6.77, 0.72, 32.44], [2.79, 15.18, 30.99], [0.8, 18.37, 31.29], [0.72, 15.6, 29.82], [4.86, 11.97, 47.16], [4.86, 8.78, 46.06], [2.84, 11.96, 46.07], [2.84, 10.32, 44.85], [2.83, 13.6, 44.83], [6.88, 8.78, 43.59], [4.87, 11.97, 43.53], [4.86, 8.78, 42.44], [2.84, 11.97, 40.97], [2.84, 8.78, 39.92], [4.86, 11.96, 39.79], [4.86, 10.37, 38.59], [4.86, 13.56, 38.58], [4.86, 8.78, 37.38], [6.88, 11.96, 37.24], [2.84, 8.78, 36.2], [4.86, 12.01, 34.55], [4.87, 8.84, 33.69], [2.84, 11.97, 33.35], [2.92, 10.4, 32.1], [2.73, 13.53, 32.08], [6.84, 8.72, 30.99], [4.88, 11.93, 30.8], [4.77, 8.31, 29.82], [4.86, 5.6, 47.16], [4.86, 2.4, 46.06], [2.84, 5.59, 46.07], [2.84, 3.95, 44.85], [2.83, 7.23, 44.83], [6.88, 2.41, 43.59], [4.87, 5.6, 43.53], [4.86, 2.41, 42.44], [2.84, 5.59, 40.97], [2.84, 2.4, 39.92], [4.86, 5.59, 39.79], [4.86, 3.99, 38.59], [4.86, 7.18, 38.58], [4.86, 2.41, 37.38], [6.88, 5.59, 37.24], [2.84, 2.41, 36.2], [4.89, 5.6, 34.68], [4.86, 2.34, 33.8], [2.79, 5.63, 33.67], [2.73, 4.04, 32.46], [2.77, 7.15, 32.4], [6.89, 2.34, 31.31], [4.84, 5.54, 31.3], [4.87, 2.63, 30.2], [4.86, 18.34, 47.16], [4.86, 15.15, 46.06], [2.84, 18.34, 46.07], [2.84, 16.69, 44.85], [2.83, 0.86, 44.83], [6.88, 15.15, 43.59], [4.87, 18.34, 43.53], [4.86, 15.15, 42.44], [2.84, 18.34, 40.97], [2.84, 15.15, 39.92], [4.86, 18.34, 39.79], [4.86, 16.74, 38.59], [4.86, 0.81, 38.58], [4.86, 15.15, 37.38], [6.88, 18.34, 37.24], [2.84, 15.15, 36.2], [4.85, 18.29, 34.82], [4.83, 15.18, 33.65], [2.93, 18.28, 33.55], [2.88, 16.7, 32.32], [2.99, 0.74, 32.34], [6.92, 15.22, 31.11], [4.99, 18.44, 30.99], [4.94, 15.21, 29.89]], "relaxed_positions_A": [[3.79, 6.46, 7.33], [7.84, 7.87, 7.33], [3.05, 1.13, 6.6], [7.1, 3.64, 6.61], [2.04, 3.92, 7.21], [6.08, 0.85, 7.21], [4.25, 3.1, 9.52], [0.2, 1.67, 9.52], [5.21, 8.85, 9.65], [1.17, 5.48, 9.65], [6.1, 5.74, 9.45], [2.06, 8.59, 9.46], [3.89, 6.46, 12.16], [7.94, 7.88, 12.16], [2.82, 0.74, 12.16], [6.86, 4.04, 12.16], [1.99, 3.8, 12.16], [6.04, 0.98, 12.16], [4.2, 3.1, 14.72], [0.15, 1.68, 14.72], [5.27, 8.82, 14.72], [1.23, 5.52, 14.72], [6.1, 5.76, 14.72], [2.05, 8.58, 14.72], [3.89, 6.46, 17.28], [7.94, 7.88, 17.28], [2.82, 0.74, 17.28], [6.86, 4.04, 17.28], [1.99, 3.8, 17.28], [6.04, 0.98, 17.28], [4.2, 3.1, 19.84], [0.15, 1.68, 19.84], [5.27, 8.82, 19.84], [1.23, 5.52, 19.84], [6.1, 5.76, 19.84], [2.05, 8.58, 19.84], [3.89, 6.46, 22.4], [7.94, 7.88, 22.4], [2.82, 0.74, 22.4], [6.86, 4.04, 22.4], [1.99, 3.8, 22.4], [6.04, 0.98, 22.4], [4.12, 3.27, 24.97], [0.07, 1.51, 24.97], [5.32, 8.93, 24.89], [1.1, 5.54, 24.93], [6.07, 5.78, 25.03], [2.1, 8.57, 25.04], [3.9, 6.68, 27.2], [7.84, 7.93, 27.32], [2.95, 1.45, 28.01], [7.0, 3.34, 28.0], [2.01, 4.36, 27.54], [6.06, 0.43, 27.54], [3.79, 16.02, 7.33], [7.84, 17.43, 7.33], [3.05, 10.69, 6.6], [7.1, 13.2, 6.61], [2.04, 13.48, 7.21], [6.08, 10.41, 7.21], [4.25, 12.66, 9.52], [0.2, 11.23, 9.52], [5.21, 18.41, 9.65], [1.17, 15.04, 9.65], [6.1, 15.3, 9.45], [2.06, 18.15, 9.46], [3.89, 16.02, 12.16], [7.94, 17.44, 12.16], [2.82, 10.3, 12.16], [6.86, 13.6, 12.16], [1.99, 13.36, 12.16], [6.04, 10.54, 12.16], [4.2, 12.66, 14.72], [0.15, 11.24, 14.72], [5.27, 18.38, 14.72], [1.23, 15.08, 14.72], [6.1, 15.32, 14.72], [2.05, 18.14, 14.72], [3.89, 16.02, 17.28], [7.94, 17.44, 17.28], [2.82, 10.3, 17.28], [6.86, 13.6, 17.28], [1.99, 13.36, 17.28], [6.04, 10.54, 17.28], [4.2, 12.66, 19.84], [0.15, 11.24, 19.84], [5.27, 18.38, 19.84], [1.23, 15.08, 19.84], [6.1, 15.32, 19.84], [2.05, 18.14, 19.84], [3.89, 16.02, 22.4], [7.94, 17.44, 22.4], [2.82, 10.3, 22.4], [6.86, 13.6, 22.4], [1.99, 13.36, 22.4], [6.04, 10.54, 22.4], [4.35, 12.6, 25.07], [0.3, 11.3, 25.07], [5.14, 18.36, 24.93], [1.28, 14.97, 24.89], [6.15, 15.33, 25.04], [2.02, 18.12, 25.04], [3.79, 15.97, 27.32], [7.94, 17.23, 27.2], [2.99, 10.27, 27.72], [7.03, 13.64, 27.72], [2.08, 13.17, 27.31], [6.13, 10.73, 27.31], [0.8, 11.96, 47.14], [0.8, 8.77, 46.05], [6.86, 11.95, 46.05], [6.87, 10.31, 44.83], [6.86, 13.59, 44.82], [2.82, 8.77, 43.58], [0.8, 11.96, 43.51], [0.8, 8.77, 42.43], [6.87, 11.96, 40.96], [6.87, 8.77, 39.91], [0.8, 11.96, 39.77], [0.8, 10.36, 38.58], [0.8, 13.55, 38.57], [0.8, 8.77, 37.36], [2.82, 11.96, 37.23], [6.87, 8.77, 36.18], [0.8, 11.91, 34.59], [0.77, 8.76, 33.58], [6.87, 11.94, 33.36], [6.76, 10.33, 32.17], [6.95, 13.5, 32.12], [2.85, 8.67, 31.11], [0.83, 12.01, 30.76], [0.87, 8.72, 29.92], [0.8, 5.59, 47.14], [0.8, 2.39, 46.05], [6.86, 5.58, 46.05], [6.87, 3.94, 44.83], [6.86, 7.22, 44.82], [2.82, 2.4, 43.58], [0.8, 5.59, 43.51], [0.8, 2.4, 42.43], [6.87, 5.58, 40.96], [6.87, 2.4, 39.91], [0.8, 5.58, 39.77], [0.8, 3.98, 38.58], [0.8, 7.17, 38.57], [0.8, 2.4, 37.36], [2.82, 5.58, 37.23], [6.87, 2.4, 36.18], [0.79, 5.63, 34.81], [0.8, 2.45, 33.74], [6.95, 5.62, 33.54], [6.98, 4.01, 32.38], [6.9, 7.18, 32.3], [2.83, 2.45, 31.27], [0.92, 5.48, 30.95], [0.81, 2.21, 30.19], [0.8, 18.33, 47.14], [0.8, 15.14, 46.05], [6.86, 18.33, 46.05], [6.87, 16.68, 44.83], [6.86, 0.85, 44.82], [2.82, 15.14, 43.58], [0.8, 18.33, 43.51], [0.8, 15.14, 42.43], [6.87, 18.33, 40.96], [6.87, 15.14, 39.91], [0.8, 18.33, 39.77], [0.8, 16.73, 38.58], [0.8, 0.8, 38.57], [0.8, 15.14, 37.36], [2.82, 18.33, 37.23], [6.87, 15.14, 36.18], [0.83, 18.32, 34.69], [0.82, 15.09, 33.63], [6.82, 18.28, 33.65], [6.82, 16.74, 32.42], [6.78, 0.74, 32.45], [2.78, 15.16, 30.97], [0.78, 18.37, 31.23], [0.71, 15.51, 29.85], [4.84, 11.96, 47.14], [4.85, 8.77, 46.05], [2.82, 11.95, 46.05], [2.82, 10.31, 44.83], [2.82, 13.59, 44.82], [6.87, 8.77, 43.58], [4.85, 11.96, 43.51], [4.84, 8.77, 42.43], [2.82, 11.96, 40.96], [2.82, 8.77, 39.91], [4.84, 11.96, 39.77], [4.85, 10.36, 38.58], [4.84, 13.55, 38.57], [4.84, 8.77, 37.36], [6.87, 11.96, 37.23], [2.82, 8.77, 36.18], [4.85, 12.0, 34.59], [4.86, 8.83, 33.63], [2.83, 11.96, 33.37], [2.91, 10.39, 32.14], [2.71, 13.56, 32.16], [6.82, 8.74, 30.97], [4.87, 11.9, 30.77], [4.76, 8.4, 29.85], [4.84, 5.59, 47.14], [4.85, 2.39, 46.05], [2.82, 5.58, 46.05], [2.82, 3.94, 44.83], [2.82, 7.22, 44.82], [6.87, 2.4, 43.58], [4.85, 5.59, 43.51], [4.84, 2.4, 42.43], [2.82, 5.58, 40.96], [2.82, 2.4, 39.91], [4.84, 5.58, 39.77], [4.85, 3.98, 38.58], [4.84, 7.17, 38.57], [4.84, 2.4, 37.36], [6.87, 5.58, 37.23], [2.82, 2.4, 36.18], [4.87, 5.59, 34.7], [4.84, 2.34, 33.74], [2.78, 5.62, 33.65], [2.74, 4.03, 32.46], [2.76, 7.15, 32.4], [6.87, 2.33, 31.27], [4.82, 5.54, 31.23], [4.85, 2.59, 30.19], [4.84, 18.33, 47.14], [4.85, 15.14, 46.05], [2.82, 18.33, 46.05], [2.82, 16.68, 44.83], [2.82, 0.85, 44.82], [6.87, 15.14, 43.58], [4.85, 18.33, 43.51], [4.84, 15.14, 42.43], [2.82, 18.33, 40.96], [2.82, 15.14, 39.91], [4.84, 18.33, 39.77], [4.85, 16.73, 38.58], [4.84, 0.8, 38.57], [4.84, 15.14, 37.36], [6.87, 18.33, 37.23], [2.82, 15.14, 36.18], [4.83, 18.29, 34.81], [4.81, 15.16, 33.58], [2.9, 18.28, 33.54], [2.84, 16.71, 32.32], [2.95, 0.76, 32.36], [6.9, 15.23, 31.11], [4.97, 18.44, 30.95], [4.91, 15.19, 29.92]], "largest_force_eV_per_A": 0.04}, "notes_on_the_results": {"warnings": ["In the slab of BaZnOS, the elements' potentials have shifted from the bulk's by amounts that differ by 0.26 eV, and their mean places its edges.", "The joined cell has next to no gap in r²SCAN, so the offsets depend on how the states there are filled."]}, "run_times": ["structure search with the learned potential PET-MAD and D3 (252 atoms): 357 s on 16 vCPUs (AMD EPYC).", "r²SCAN+rVV10 potentials and edges of a bulk crystal in our DFT code, 2 runs (8 to 12 atoms): 6 to 7 s each on 16 vCPUs (AMD EPYC, Intel Xeon).", "HSE06 band edges of a bulk crystal in our DFT code, 2 runs (8 to 12 atoms): 10 s each on 16 vCPUs (AMD EPYC).", "r²SCAN+rVV10 relaxation of a slab in our DFT code, 2 runs (144 to 252 atoms): 115 to 3,006 s each on 16 vCPUs (Intel Xeon).", "r²SCAN+rVV10 single point of a slab in our DFT code (252 atoms): 287 s on 60 vCPUs (Intel Xeon).", "r²SCAN+rVV10 relaxation of a slab in our DFT code (108 atoms): 687 s on 16 vCPUs (Intel Xeon).", "r²SCAN+rVV10 single point of a slab in our DFT code (108 atoms): 677 s on 16 vCPUs (Intel Xeon).", "r²SCAN+rVV10 single point of a slab in our DFT code (144 atoms): 103 s on 16 vCPUs (Intel Xeon)."]}